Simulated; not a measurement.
{"title": "Electromigration barriers: the divacancy in Re2Al", "crystal": {"formula": "Re2Al", "structure": "C11b", "space group": "I4/mmm (139)", "r²SCAN conventional cell's edges in Å, and its angles": [2.984, 2.984, 9.567, 90.0, 90.0, 90.0]}, "method": "Plane-wave PAW DFT in our DFT code, in a periodic cell of 96 sites, at the perfect crystal's lattice at 0 K, with no spin–orbit coupling or zero-point energy. The learned potential PET-MAD proposed the starting structures, and gives none of the values. Structures and vibrations are r²SCAN's, without spin, with 0.25 eV of Gaussian smearing and k-points about 0.21 Å⁻¹ apart. Energies are single points on an interpolated mesh that is three times as fine, extrapolated from 0.15 eV of smearing to none, each with a search for lower electronic and magnetic states at 0.37 Å⁻¹. PBEsol and RPBE take those structures, scaled to their own volumes of the crystal. The smooth cutoff's middle is 420 eV in r²SCAN and 360 eV in the others. Each energy is corrected to zero pressure, by r²SCAN's stress and bulk modulus. The vibrations of form 2, form 3, the saddle of hop 3 and the saddle of hop 4 were run separately, in 62 minutes on an H100, and aren't among its listed runs.", "lab_check": "This method missed its lab check. The main method differed from the measured values of 12 energies of vacancies' formation and migration by 12% on average; 5 elements' activation energies of self-diffusion by 3% on average; 5 elements' diffusion coefficients at high temperatures by a factor of 6.9 on average (all too low); 7 tracers' activation energies in compounds by 27% on average (5 too high); and 4 tracers' diffusion coefficients in compounds by a factor of 110 on average (all too low). Those are in Al, Co, Cu, Mo, MoSi2, Ni2Si, Ni3Al, NiAl, TiAl and W, and we found no firm value for Ru, Rh or Ir. Only the compounds' tracers were outside our limits. Compounds were taken as exactly stoichiometric, though a slight excess of one element can move their energies by more than these misses.", "our_tests": "In r²SCAN, in five or six crystals of high symmetry, cells of over twice the size moved 24 single defects' formation energies by 2% on average (0.13 eV at most), and 10 vacancies' barriers by 2% (0.08 eV). One of those cells' 9 searches for an interstitial missed its lowest form, by 0.2 eV. Denser k-points moved such energies by under 1% on average, and prefactors by up to threefold. A second search, on another potential, repeated 20 of 20 defects' barriers, and VASP's single points differed on 13 by under 1% on average (0.04 eV at most). A search can still miss a lower form or route. ", "about": "As this defect travels it carries 1 Al atom the other way and 1 Re atom the other way. A migration barrier is the highest saddle of the lowest route found on which the defect advances without end, over the lowest form that has the same atoms, which needn't lie on that route. How much it carries depends on its number too, so the activation energy adds its formation energy, with atoms taken from or given to the bulk. That is an effective energy at 300 °C, with the chemical potentials that the bulk's single defects set at the exact composition. Rates are from classical harmonic transition-state theory, with the forms in equilibrium with each other, and are poor for barriers under about 0.15 eV. All methods use r²SCAN's vibrations of all the free atoms, in which any mode under 1.0 THz counts as that, but for a saddle's unstable one. Diffusion is that of a walk on the listed hops. A hop with no prefactor of its own takes that of r²SCAN's limiting one, and a form with no vibrations of its own takes the entropy of r²SCAN's lowest. The walk's count of parallel paths can be threefold off. The temperatures stand for a working chip, an accelerated test and the hottest step in making its wiring, at zero pressure. The current's force isn't calculated here. Lengths are in Å, volumes in Å³, charges in e and moments in μB. Bader charges are rough, and are left out where the program found their basins unstable.", "search": {"about": "The potential tried hops of near atoms of either element into an empty site, and of two in a chain where one alone fell back. The defect had to stay within about 5 Å across, with at most three further misplaced atoms or empty sites. It sought no saddle over 7 eV. r²SCAN screened the likely hops by single points, and refined the lowest routes by climbing-image elastic bands.", "on the potential": {"forms": 355, "elastic bands": 704}, "in r²SCAN": {"single points": 20, "relaxations": 8, "elastic bands": 11}}, "effective formation energy of its lowest form, eV": {"r²SCAN": 5.42, "PBEsol": 5.62, "RPBE": 4.97, "spread": "0.65 eV, or 12% of their mean size"}, "binding energy of form 1 against its parts far apart (Al vacancy and Re vacancy), in eV, positive if bound": {"r²SCAN": 0.08, "PBEsol": 0.08, "RPBE": 0.08}, "supercell": [[0.0, -11.9363, 0.0], [-11.9363, 0.0, 0.0], [-5.9681, -5.9681, -9.5668]], "perfect crystal, in r²SCAN": {"Al": {"mean Bader charge": 2.13, "mean Bader volume": 4.7}, "Re": {"mean Bader charge": -1.06, "mean Bader volume": 19.0}}, "forms, with energies over each method's lowest": [{"form": 1, "energy, eV": {"r²SCAN": 0.0, "PBEsol": 0.0, "RPBE": 0.0}, "in r²SCAN": {"parts": [{"part": "Al vacancy", "neighbours": {"Re": "8 at 2.65, 1 at 3.09, 1 at 3.11", "Al": "2 at 2.94, 2 at 2.98"}, "neighbours in the perfect cell": {"Re": "8 at 2.66, 2 at 3.16", "Al": "4 at 2.98"}, "neighbours' mean Bader charges": {"Re": -0.82, "Al": 2.05}}, {"part": "Re vacancy", "neighbours": {"Re": "4 at 2.55, 2 at 3.00, 2 at 3.02, 1 at 3.32", "Al": "4 at 2.57, 1 at 3.15"}, "neighbours in the perfect cell": {"Re": "4 at 2.62, 4 at 2.98, 1 at 3.24", "Al": "4 at 2.66, 1 at 3.16"}, "neighbours' mean Bader charges": {"Re": -1.06, "Al": 2.0}}], "the parts' distances from each other": [4.35], "structure": {"elements, in order": "Al31Re63", "positions": [[-10.4472, -13.4283, -4.7705], [-7.4646, -13.4287, -4.7904], [-4.4654, -13.4286, -4.7903], [-13.4025, -10.4848, -4.7698], [-10.4434, -10.4574, -4.7836], [-7.4854, -10.4692, -4.7653], [-4.4792, -10.4398, -4.7849], [-13.4327, -7.4602, -4.7857], [-10.4391, -7.46, -4.7847], [-8.9562, -8.951, 0.0095], [-7.455, -7.4601, -4.7861], [-5.9679, -8.9528, 0.0062], [-4.4804, -7.4602, -4.7752], [-2.9864, -8.9595, -0.0047], [0.0053, -8.9554, -0.0012], [-13.4029, -4.4354, -4.7693], [-10.4437, -4.4625, -4.7832], [-8.9562, -5.9697, 0.0098], [-7.4853, -4.4508, -4.7651], [-5.968, -5.9678, 0.0066], [-4.4795, -4.4806, -4.7846], [-2.9863, -5.9612, -0.0044], [0.0051, -5.9651, -0.0009], [-9.0066, -2.9378, -0.0438], [-5.9567, -2.9872, 0.0062], [-2.9873, -2.982, -0.0026], [0.0481, -2.9295, -0.0584], [-9.0067, -0.0461, -0.0439], [-5.9567, 0.0037, 0.0061], [-2.9873, -0.0016, -0.0026], [0.0478, -0.0545, -0.0584], [-1.5301, -1.4919, -1.6967], [-7.445, -7.46, -7.9609], [-16.4148, -7.4601, -7.8673], [-7.4285, -1.4917, -1.6436], [-13.4405, -7.4599, -7.9601], [-4.4726, -1.4917, -1.6405], [-10.4421, -7.4598, -7.9398], [-1.4887, -10.4551, -1.625], [-7.4508, -16.4229, -7.9639], [-10.4495, -10.4311, -1.6745], [-16.41, -16.4221, -7.9498], [-7.4614, -10.4461, -1.5917], [-13.4373, -16.4187, -7.9365], [-4.4688, -10.4542, -1.6363], [-10.4498, -16.4062, -7.9356], [-1.4883, -7.4602, -1.6162], [-7.46, -13.4285, -7.9563], [-10.4423, -7.46, -1.6162], [-16.4123, -13.4284, -7.922], [-14.9188, -14.9245, -6.3974], [-2.9817, -2.9805, -3.1874], [-7.4632, -7.46, -1.6089], [-13.4304, -13.4285, -7.8972], [-11.9383, -14.9077, -6.3954], [-11.9172, -2.9232, -3.1409], [-4.4763, -7.4604, -1.6237], [-10.4475, -13.4285, -7.938], [-8.9471, -14.9174, -6.4125], [-8.9725, -2.9452, -3.1091], [-5.9775, -14.9267, -6.4082], [-5.9729, -2.9914, -3.1638], [-1.4889, -4.4653, -1.625], [-7.4506, -10.4337, -7.9641], [-10.4498, -4.4895, -1.6744], [-16.4098, -10.4347, -7.9498], [-14.9186, -11.9325, -6.3975], [-2.981, -11.9402, -3.1884], [-7.4615, -4.4744, -1.5911], [-13.4373, -10.4379, -7.9363], [-11.9379, -11.9488, -6.3956], [-11.917, -11.9969, -3.1414], [-4.4692, -4.4667, -1.6355], [-10.4495, -10.4502, -7.9358], [-8.9468, -11.9392, -6.4126], [-8.9723, -11.9753, -3.1096], [-5.9775, -11.9301, -6.4081], [-5.9726, -11.9291, -3.1647], [-14.9086, -8.9594, -6.3875], [-2.9733, -8.956, -3.1634], [-11.9416, -8.9484, -6.4048], [-11.9428, -8.9439, -3.1666], [-8.9444, -8.9546, -6.4085], [-8.9412, -8.9484, -3.1605], [-5.9821, -8.9656, -6.3903], [-5.9803, -8.9598, -3.1567], [-14.9087, -5.961, -6.3873], [-2.9736, -5.9647, -3.1629], [-11.9418, -5.9714, -6.4043], [-11.943, -5.9762, -3.1666], [-8.9445, -5.9653, -6.4083], [-8.9412, -5.9715, -3.1606], [-5.9821, -5.9547, -6.3902], [-5.9804, -5.9604, -3.1565]]}}}, {"form": 2, "energy, eV": {"r²SCAN": 0.05, "PBEsol": 0.04, "RPBE": 0.04}, "in r²SCAN": {"parts": ["Al vacancy", "Re vacancy"], "the parts' distances from each other": [4.99], "its vibrations' entropy over form 1's, with thermal expansion, in k": 0.1, "its share of these defects at 300 °C": 0.42}}, {"form": 3, "energy, eV": {"r²SCAN": 0.14, "PBEsol": 0.13, "RPBE": 0.13}, "in r²SCAN": {"parts": ["Al vacancy", "Re vacancy"], "the parts' distances from each other": [5.27], "its vibrations' entropy over form 1's, with thermal expansion, in k": 0.0, "its share of these defects at 300 °C": 0.03}}, {"form": 4, "energy, eV": {"r²SCAN": 0.16, "PBEsol": 0.14, "RPBE": 0.15}, "in r²SCAN": {"parts": ["Al vacancy", "Re vacancy"], "the parts' distances from each other": [2.66]}}, {"form": 5, "energy, eV": {"r²SCAN": 0.47, "PBEsol": 0.42, "RPBE": 0.44}, "in r²SCAN": {"parts": ["Al vacancy", "Re vacancy"], "the parts' distances from each other": [3.16]}}, {"form": 6, "energy, eV": {"r²SCAN": 0.69, "PBEsol": 0.64, "RPBE": 0.63}, "in r²SCAN": {"parts": ["Al vacancy", "Al vacancy", "Al on Re's site"], "the parts' distances from each other, from an antisite's lattice site": [2.98, 2.66, 2.66]}}, {"form": 7, "energy, eV": {"r²SCAN": 0.82, "PBEsol": 0.87, "RPBE": 0.8}, "in r²SCAN": {"parts": ["Re vacancy", "Re vacancy", "Re on Al's site"], "the parts' distances from each other, from an antisite's lattice site": [4.4, 2.66, 2.66]}}, {"form": 8, "energy, eV": {"r²SCAN": 1.42, "PBEsol": 1.39, "RPBE": 1.34}, "in r²SCAN": {"parts": ["Al vacancy", "Al vacancy", "Al on Re's site"], "the parts' distances from each other, from an antisite's lattice site": [5.23, 2.66, 3.16]}}], "hops, with energies likewise": [{"hop": 1, "from form": 4, "to form": 6, "moves": ["Al goes 2.14 Å, from Al's site to Re's site"], "saddle, eV": {"r²SCAN": 0.85, "PBEsol": 0.74, "RPBE": 0.72}}, {"hop": 2, "from form": 8, "to form": 5, "moves": ["Al goes 2.35 Å, from Re's site to Al's site"], "saddle, eV": {"r²SCAN": 1.8, "PBEsol": 1.67, "RPBE": 1.62}}, {"hop": 3, "from form": 2, "to form": 1, "moves": ["Re goes 2.48 Å, from Re's site to Re's site"], "saddle, eV": {"r²SCAN": 2.19, "PBEsol": 2.05, "RPBE": 1.93}, "r²SCAN Vineyard prefactor from form 1, THz": 19.0}, {"hop": 4, "from form": 3, "to form": 2, "moves": ["Re goes 2.48 Å, from Re's site to Re's site"], "saddle, eV": {"r²SCAN": 2.24, "PBEsol": 2.09, "RPBE": 1.98}, "r²SCAN Vineyard prefactor from form 1, THz": 22.0}, {"hop": 5, "from form": 4, "to form": 1, "moves": ["Re goes 2.47 Å, from Re's site to Re's site"], "saddle, eV": {"r²SCAN": 2.23, "PBEsol": 2.15, "RPBE": 2.02}, "r²SCAN Vineyard prefactor from form 1, THz": 11.0}, {"hop": 6, "from form": 4, "to form": 3, "moves": ["Re goes 2.5 Å, from Re's site to Re's site"], "saddle, eV": {"r²SCAN": 2.39, "PBEsol": 2.28, "RPBE": 2.15}}, {"hop": 7, "from form": 5, "to form": 4, "moves": ["Re goes 2.46 Å, from Re's site to Re's site"], "saddle, eV": {"r²SCAN": 2.54, "PBEsol": 2.35, "RPBE": 2.25}}, {"hop": 8, "from form": 4, "to form": 7, "moves": ["Re goes 2.59 Å, from Re's site to Al's site"], "saddle, eV": {"r²SCAN": 2.76, "PBEsol": 2.64, "RPBE": 2.51}}, {"hop": 9, "from form": 4, "to form": 8, "moves": ["Al goes 3.31 Å along about ⟨001⟩, from Al's site to Re's site"], "saddle, eV": {"r²SCAN": 4.58, "PBEsol": 4.49, "RPBE": 4.21}, "r²SCAN Vineyard prefactor from form 1, THz": 2.3}], "directions": {"in the basal plane": {"the hops in one period of r²SCAN's route, each in some orientation and sense": [5, 5, 1, 1], "limiting hop": {"r²SCAN": 5, "PBEsol": 5, "RPBE": 5}, "migration barrier, eV": {"r²SCAN": 2.23, "PBEsol": 2.15, "RPBE": 2.02, "spread": "0.22 eV, or 10% of their mean size"}, "activation energy, with its formation, eV": {"r²SCAN": 7.65, "PBEsol": 7.77, "RPBE": 6.99, "spread": "0.78 eV, or 10% of their mean size"}, "r²SCAN migration volume": 3.9, "rates": {"r²SCAN unstable mode, i THz": 2.1, "r²SCAN Vineyard prefactor from form 1, in the fixed cell, THz": 11.0, "prefactor with thermal expansion, as used, THz": 49.0, "log10 of the passages over one such saddle each way, per second, over the number of defects in the lowest form": {"100 °C": {"r²SCAN": -16.5, "PBEsol": -15.3, "RPBE": -13.6, "spread": 2.9}, "300 °C": {"r²SCAN": -6.0, "PBEsol": -5.2, "RPBE": -4.0, "spread": 2.0}, "400 °C": {"r²SCAN": -3.0, "PBEsol": -2.4, "RPBE": -1.4, "spread": 1.6}}}, "log10 of the defect's own diffusion coefficient at 300 °C, in cm²/s": {"r²SCAN": -21.8, "PBEsol": -20.9, "RPBE": -19.8}, "limiting saddle, in r²SCAN": {"moving atoms": [{"element": "Re", "off the straight line": 0.02, "neighbours": {"Re": "1 at 2.51, 2 at 2.54, 1 at 2.56, 1 at 3.08", "Al": "2 at 2.62"}, "Bader charge": -0.71, "Bader volume": 21.1, "moment": 0.62}], "structure": {"elements, in order": "Al31Re63", "positions": [[-10.4625, -13.4217, -4.7628], [-7.4627, -13.4359, -4.7795], [-4.3748, -13.5094, -4.8303], [-13.4163, -10.4434, -4.7565], [-10.4476, -10.439, -4.7864], [-7.4621, -10.4431, -4.7997], [-4.4728, -10.4438, -4.7788], [-13.4182, -7.4541, -4.7834], [-10.4904, -7.4145, -4.8287], [-8.9247, -8.9719, -0.0352], [-7.4651, -7.4584, -4.7899], [-6.0554, -8.9934, 0.0371], [-4.4813, -7.4604, -4.778], [-2.9821, -8.9445, -0.0122], [0.0084, -8.9385, -0.0023], [-13.4632, -4.4038, -4.7626], [-10.4581, -4.4829, -4.783], [-8.9596, -5.9792, 0.0017], [-7.4786, -4.4823, -4.772], [-5.9638, -5.9716, -0.0082], [-4.3945, -4.423, -4.8279], [-2.9886, -5.9693, 0.0055], [0.0512, -6.0128, 0.0469], [-8.9643, -3.012, -0.0101], [-5.9694, -2.9964, -0.0009], [-2.9821, -2.9874, 0.0119], [0.0024, -2.9935, 0.0], [-8.9067, 0.0794, 0.0261], [-6.03, 0.0666, 0.0452], [-2.9868, 0.0075, -0.0075], [-0.0019, -0.0072, -0.0162], [-1.4827, -1.4758, -1.641], [-7.4575, -7.453, -7.9479], [-10.4329, -1.4825, -1.6277], [-16.4225, -7.4785, -7.9802], [-7.4571, -1.4803, -1.6065], [-13.4462, -7.5131, -7.9495], [-4.5044, -1.4686, -1.5989], [-10.4575, -7.4482, -7.9674], [-1.4909, -10.4406, -1.6446], [-7.4718, -16.4196, -7.9594], [-10.4355, -10.4438, -1.6307], [-16.4676, -16.4406, -7.9155], [-7.455, -10.4457, -1.7631], [-14.1199, -15.7053, -7.2233], [-4.4916, -10.4484, -1.6209], [-10.4172, -16.383, -7.9242], [-1.4861, -7.4514, -1.613], [-7.4574, -13.4286, -7.9425], [-10.4334, -7.4665, -1.6188], [-16.3224, -13.5045, -7.8163], [-2.9959, -2.9789, -3.0387], [-7.459, -7.4671, -1.6347], [-13.3975, -13.3663, -7.8913], [-11.8975, -14.8681, -6.401], [-11.9477, -2.981, -3.158], [-4.4877, -7.4639, -1.6218], [-10.4431, -13.4194, -7.9611], [-8.9442, -14.9109, -6.3929], [-8.9516, -2.9829, -3.1467], [-6.0207, -14.9334, -6.405], [-5.9634, -2.9801, -3.1714], [-1.4772, -4.4956, -1.5994], [-7.4502, -10.4582, -7.9387], [-10.4535, -4.4857, -1.6233], [-16.3976, -10.4721, -7.9169], [-14.8807, -11.9079, -6.3634], [-2.9891, -11.9536, -3.1759], [-7.4597, -4.4829, -1.6338], [-13.4224, -10.4476, -7.937], [-11.9385, -11.9309, -6.3485], [-11.9382, -11.9408, -3.1561], [-4.49, -4.4857, -1.6101], [-10.4585, -10.454, -7.9282], [-8.9529, -11.9478, -6.4022], [-8.9591, -11.9544, -3.1875], [-5.958, -11.9591, -6.3814], [-5.9472, -11.967, -3.1996], [-14.9261, -8.9659, -6.3904], [-2.9867, -8.9441, -3.1488], [-11.9388, -8.9424, -6.4082], [-11.9325, -8.9339, -3.1679], [-8.9621, -8.9411, -6.4146], [-8.9726, -8.9309, -3.202], [-5.9606, -8.952, -6.41], [-5.9515, -8.9391, -3.1926], [-14.9442, -6.0337, -6.4416], [-2.9839, -5.9607, -3.17], [-12.0171, -5.901, -6.5069], [-11.9517, -5.9599, -3.1702], [-8.9595, -5.9673, -6.4125], [-8.9645, -5.9708, -3.1741], [-5.9823, -5.9752, -6.3725], [-5.9595, -5.9589, -3.1719]]}}}, "along c": {"the hops in one period of r²SCAN's route, each in some orientation and sense": [9, 2, 7, 8, 8], "limiting hop": {"r²SCAN": 9, "PBEsol": 9, "RPBE": 9}, "migration barrier, eV": {"r²SCAN": 4.58, "PBEsol": 4.49, "RPBE": 4.21, "spread": "0.37 eV, or 8% of their mean size"}, "form 1 isn't on this route, whose barrier from its own lowest form is, in eV": {"r²SCAN": 4.42, "PBEsol": 4.34, "RPBE": 4.06}, "activation energy, with its formation, eV": {"r²SCAN": 10.0, "PBEsol": 10.11, "RPBE": 9.18, "spread": "0.93 eV, or 10% of their mean size"}, "r²SCAN migration volume": 10.5, "rates": {"r²SCAN unstable mode, i THz": 7.6, "r²SCAN Vineyard prefactor from form 1, in the fixed cell, THz": 2.3, "prefactor with thermal expansion, as used, THz": 130.0, "log10 of the passages over one such saddle each way, per second, over the number of defects in the lowest form": {"100 °C": {"r²SCAN": -47.8, "PBEsol": -46.5, "RPBE": -42.7, "spread": 5.1}, "300 °C": {"r²SCAN": -26.2, "PBEsol": -25.4, "RPBE": -22.9, "spread": 3.3}, "400 °C": {"r²SCAN": -20.2, "PBEsol": -19.5, "RPBE": -17.4, "spread": 2.8}}}, "log10 of the defect's own diffusion coefficient at 300 °C, in cm²/s": {"r²SCAN": -41.1, "PBEsol": -40.3, "RPBE": -37.8}, "limiting saddle, in r²SCAN": {"moving atoms": [{"element": "Al", "off the straight line": 0.05, "neighbours": {"Re": "3 at 2.31, 1 at 2.33"}, "Bader charge": 1.93, "Bader volume": 6.3}], "structure": {"elements, in order": "Al31Re63", "positions": [[-10.4557, -13.4308, -4.7703], [-7.474, -13.4292, -4.7752], [-4.415, -13.4635, -4.8588], [-13.4307, -10.4557, -4.7704], [-10.4286, -10.4286, -4.7485], [-7.4799, -10.4257, -4.7454], [-4.4696, -10.4421, -4.7809], [-13.4292, -7.474, -4.7752], [-10.4257, -7.4799, -4.7453], [-8.9285, -8.9285, 1.5916], [-7.4788, -7.4788, -4.746], [-5.9653, -8.9557, 0.0008], [-4.4769, -7.4727, -4.7778], [-2.9921, -8.9547, 0.0056], [0.0039, -8.9534, 0.0038], [-13.4635, -4.4151, -4.8588], [-10.4421, -4.4695, -4.7809], [-8.9557, -5.9652, 0.0008], [-7.4728, -4.4769, -4.7779], [-5.9185, -5.9185, -0.04], [-4.4365, -4.4365, -4.8677], [-2.9911, -5.9394, -0.0072], [-0.0331, -5.9278, -0.0238], [-8.9548, -2.9921, 0.0056], [-5.9394, -2.991, -0.0073], [-2.986, -2.986, 0.0029], [-0.0241, -2.9878, -0.0117], [-8.9533, 0.0039, 0.0037], [-5.9278, -0.0331, -0.0238], [-2.9879, -0.024, -0.0117], [-0.0357, -0.0357, -0.0285], [-1.4991, -1.4991, -1.6818], [-7.4666, -7.4666, -7.938], [-10.4508, -1.5062, -1.6411], [-16.4404, -7.4931, -7.9466], [-7.4497, -1.5084, -1.6304], [-13.3989, -7.495, -7.9483], [-4.472, -1.4989, -1.6498], [-10.4397, -7.468, -7.9316], [-1.5062, -10.4508, -1.6411], [-7.4931, -16.4404, -7.9466], [-10.4559, -10.4559, -1.6151], [-16.5416, -16.5416, -7.9342], [-7.4471, -10.4563, -1.6088], [-13.2911, -16.5495, -7.9322], [-4.4583, -10.4587, -1.6421], [-10.4256, -16.429, -7.9237], [-1.5084, -7.4498, -1.6304], [-7.495, -13.3989, -7.9483], [-10.4563, -7.4471, -1.6087], [-16.5495, -13.291, -7.9322], [-2.9806, -2.9806, -3.17], [-7.4461, -7.446, -1.6225], [-13.2614, -13.2614, -7.9748], [-11.9096, -14.8931, -6.4463], [-11.9621, -2.9812, -3.2078], [-4.4602, -7.4508, -1.6344], [-10.4201, -13.3992, -7.9354], [-8.9543, -14.9159, -6.4035], [-8.9505, -2.9833, -3.164], [-6.0267, -14.9198, -6.4583], [-5.955, -2.9816, -3.2064], [-1.4989, -4.472, -1.6498], [-7.468, -10.4397, -7.9316], [-10.4587, -4.4582, -1.6421], [-16.429, -10.4255, -7.9237], [-14.8931, -11.9095, -6.4463], [-2.9812, -11.962, -3.2078], [-7.4509, -4.4602, -1.6344], [-13.3992, -10.42, -7.9354], [-11.9239, -11.9239, -6.3189], [-11.9352, -11.9352, -3.1488], [-4.4642, -4.4642, -1.6541], [-10.4449, -10.4449, -7.9117], [-8.9512, -11.9285, -6.3684], [-8.9478, -11.9376, -3.13], [-6.0115, -11.9066, -6.3367], [-5.9689, -11.9422, -3.1577], [-14.916, -8.9543, -6.4035], [-2.9834, -8.9505, -3.1641], [-11.9285, -8.9511, -6.3684], [-11.9376, -8.9478, -3.13], [-8.9513, -8.9513, -6.3845], [-8.952, -8.952, -3.0751], [-5.9804, -8.953, -6.3734], [-5.9646, -8.954, -3.1336], [-14.9198, -6.0267, -6.4583], [-2.9816, -5.955, -3.2064], [-11.9066, -6.0114, -6.3367], [-11.9422, -5.9688, -3.1577], [-8.953, -5.9803, -6.3734], [-8.9541, -5.9646, -3.1336], [-6.0049, -6.0048, -6.3438], [-5.9623, -5.9623, -3.1602]]}}}}, "for reference, copper's vacancy, calculated alike": {"migration barrier, eV": {"r²SCAN": 0.81, "PBEsol": 0.82, "RPBE": 0.69}, "activation energy, with its formation, eV": {"r²SCAN": 1.96, "PBEsol": 2.07, "RPBE": 1.68}}, "doubts": ["Some of these results are doubtful; see the notes after them."], "notes_on_the_results": {"doubts": ["The potential's search left paths untried or unsettled that might be lower.", "The search found other magnetic states, lower by up to 0.06 eV in r²SCAN. Their energies are used, but their structures weren't relaxed again. r²SCAN tends to overstate metals' magnetism."]}, "run_times": ["r²SCAN relaxation of the crystal, and its stresses in each functional, in our DFT code (3 atoms): 130 s on 16 vCPUs (AMD EPYC).", "r²SCAN relaxation in our DFT code (96 atoms): 7 s on one H200.", "r²SCAN single point, with a search for lower electronic states, in our DFT code (96 atoms): 17 s on one H200.", "PBEsol single point, with a search for lower electronic states, in our DFT code (96 atoms): 13 s on one H200.", "RPBE single point, with a search for lower electronic states, in our DFT code (96 atoms): 13 s on one H200.", "r²SCAN vibrations in our DFT code, 2 runs (96 atoms): 12 to 13 s each on one H200.", "search for forms and paths on a learned potential (94 atoms): 3,598 s on 16 vCPUs (AMD EPYC).", "r²SCAN single points on proposed structures in our DFT code, 4 runs (94 atoms): 11 to 20 s each on one H100.", "r²SCAN relaxation in our DFT code, 8 runs (94 atoms): 10 to 12 s each on one H100.", "r²SCAN climbing-image elastic band in our DFT code, 11 runs (94 atoms): 24 to 46 s each on one H100.", "r²SCAN single point, with a search for lower electronic states, in our DFT code, 17 runs (94 atoms): 19 to 32 s each on one H100.", "PBEsol single point, with a search for lower electronic states, in our DFT code, 17 runs (94 atoms): 14 to 27 s each on one H100.", "RPBE single point, with a search for lower electronic states, in our DFT code, 17 runs (94 atoms): 15 to 27 s each on one H100.", "r²SCAN vibrations, for some of the atoms, in our DFT code, 14 runs (94 atoms): 128 to 180 s each on one H100."]}